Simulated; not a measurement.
{"series": "Adsorption of TiCl4 on TiN(111), beyond DFT", "what_changes": "how the surface is ended", "about": "These values are gathered from the members' own records, and the series may have further members that aren't given here. A pair of members is compared in the methods that have both. The methods disagree on it if two put it in opposite orders, each by more than any stated margin, and it's otherwise too close to tell if one is within that margin. Signs are counted likewise. A percentage is null where the mean size is within the margin. Agreement between methods doesn't show that they're right.", "quantities": [{"quantity": "adsorption energy, in eV", "methods_and_checks": ["Plane-wave PAW DFT, with one adsorbate in a periodic slab's cell. A learned potential proposed the poses, r²SCAN+rVV10 relaxed the best, and the other functionals took its lowest structure, which they relaxed again on metals and left as it was elsewhere, so another form may be lower in them. Each value is for the lowest structure found in which the adsorbate stays whole, counted from the clean slab and the free adsorbate, and is negative for binding. A member that reacted in every start, or in effect in its lowest structure, is missing. Reactions weren't searched for and no barrier was calculated, so a member with no remark on a lower product may be only metastable too. Members can also differ in their cell, as each one's coverage shows, and unlike surfaces in their slab's thickness and in how fully they're ended. The methods beyond DFT are single points on r²SCAN+rVV10's structures. The RPA takes the whole slab and PBEsol's orbitals, and rSE adds renormalised single excitations. A CCSD(T)-corrected value is RPA+rSE's on the slab, or failing that r²SCAN+rVV10's, plus CCSD(T)'s difference from it on a capped cluster."], "members": [{"member": "TiN(111), with a full layer of O in the places of the next N", "note": "1.1 per nm²; no bond to the surface; in r²SCAN+rVV10 its class is unchecked against measurements; in RPA its class is unchecked against measurements", "RPA": -0.41, "r²SCAN+rVV10": -0.45, "rev-vdW-DF2": -0.38, "vdW-DF2": -0.42}, {"member": "TiN(111), with a full layer of O in the places of the next N, and H on one O in three", "note": "1.1 per nm²; Ti bonded to the surface's O at 1.90 Å, hydrogen-bonded; in r²SCAN+rVV10 its class is unchecked against measurements; in RPA its class is unchecked against measurements", "RPA": -0.66, "r²SCAN+rVV10": -0.91, "rev-vdW-DF2": -0.73, "vdW-DF2": -0.48}], "agreement": {"margin": 0.05, "all methods": {"on_each_member's_sign": {"agree": 2, "disagree": 0}, "on_each_pair's_order": {"agree": 1, "disagree": 0}}, "r²SCAN+rVV10 against RPA": {"on_each_member's_sign": {"agree": 2, "disagree": 0}, "on_each_pair's_order": {"agree": 1, "disagree": 0}, "mean_difference": -0.145, "mean_absolute_difference_as_percent_of_the_mean_size": 27.1, "mean_absolute_difference_in_changes_between_members_as_percent_of_their_mean_size": 84.0}, "rev-vdW-DF2 against RPA": {"on_each_member's_sign": {"agree": 2, "disagree": 0}, "on_each_pair's_order": {"agree": 1, "disagree": 0}, "mean_difference": -0.02, "mean_absolute_difference_as_percent_of_the_mean_size": 9.3, "mean_absolute_difference_in_changes_between_members_as_percent_of_their_mean_size": 40.0}, "vdW-DF2 against RPA": {"on_each_member's_sign": {"agree": 2, "disagree": 0}, "on_each_pair's_order": {"agree": 1, "disagree": 0}, "mean_difference": 0.085, "mean_absolute_difference_as_percent_of_the_mean_size": 17.8, "mean_absolute_difference_in_changes_between_members_as_percent_of_their_mean_size": 76.0}}}]}